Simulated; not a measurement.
{"series": "The midpoint of the slip by 1/6[1 1 -2] on (1 1 1) in fcc Ag(1−x)Pd(x)", "what_changes": "the composition", "about": "These values are gathered from the members' own records, and the series may have further members that aren't given here. A pair of members is compared in the methods that have both. The methods disagree on it if two put it in opposite orders, each by more than any stated margin, and it's otherwise too close to tell if one is within that margin. Signs are counted likewise. A percentage is null where the mean size is within the margin. Agreement between methods doesn't show that they're right.", "quantities": [{"quantity": "the fault's energy, in mJ/m²", "methods_and_checks": ["r²SCAN relaxed a member in the DFT code, with plane waves and PAW, and any other functional is a single point on that structure, scaled to its own volume but for HSE06 and TASK. The energy of slip hasn't been checked against measurements."], "members": [{"member": "x = 0", "r2SCAN": 101.0, "PBEsol": 118.0, "RPBE": 82.6}, {"member": "x = 0.25", "note": "Its 3 quasirandom cells span 0.9 mJ/m².", "r2SCAN": 127.0, "PBEsol": 150.0, "RPBE": 106.0}, {"member": "x = 0.5", "note": "Its 3 quasirandom cells span 1.9 mJ/m².", "r2SCAN": 158.0, "PBEsol": 180.0, "RPBE": 136.0}], "agreement": {"margin": 3.0, "all methods": {"on_each_member's_sign": {"agree": 3, "disagree": 0}, "on_each_pair's_order": {"agree": 3, "disagree": 0}}, "PBEsol against r2SCAN": {"on_each_member's_sign": {"agree": 3, "disagree": 0}, "on_each_pair's_order": {"agree": 3, "disagree": 0}, "mean_difference": 20.7, "mean_absolute_difference_as_percent_of_the_mean_size": 16.1, "mean_absolute_difference_in_changes_between_members_as_percent_of_their_mean_size": 10.5}, "RPBE against r2SCAN": {"on_each_member's_sign": {"agree": 3, "disagree": 0}, "on_each_pair's_order": {"agree": 3, "disagree": 0}, "mean_difference": -20.5, "mean_absolute_difference_as_percent_of_the_mean_size": 15.9, "mean_absolute_difference_in_changes_between_members_as_percent_of_their_mean_size": 6.3}}}]}